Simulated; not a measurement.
{"material": "Pm-3m BaMoO₃(111) on Cmcm Ta₃N₅(110)", "family": "metals on semiconductors and insulators", "design": {"substrate": "Ta3N5", "film": "BaMoO3", "fit": 1}, "method": "One abrupt interface between two stoichiometric slabs in vacuum, at 0 K, with the film strained to the substrate. Indices are on the axes of each space group's standard setting. Each crystal was relaxed beforehand in r²SCAN+rVV10 in VASP. The learned potential PET-MAD ranked its faces and endings, and with D3 chose the arrangement, and but for magnetic metals and some other magnets set the film's thinning and inner displacements and each slab's far face, which DFT holds as they are. r²SCAN+rVV10 in our DFT code (PAW, 480 eV, dipole correction) relaxed up to 6 Å on each side of the interface, and the same atoms of each slab alone, for up to three pairs of endings. The values are those of the pair with the highest work of separation less the cost of its two cuts, which is the potential's less what the bare slabs gain in DFT. Band edges are those of the unstrained bulk crystals in HSE06, plus any spin–orbit shift from r²SCAN in VASP, lined up by the atoms' potentials in each slab's middle, and followed to the interface along any field there.", "check_against_measurements": {"summary": "The barriers were compared with published measurements on 249 pairs, whatever face was measured and with a pair's two barriers related by its measured gap, and were 0.45 eV off for electrons and 0.53 for holes (root mean square), with the largest misses on wide gaps. Their differences between two substrates under one metal beat predicting none, though for electrons only narrowly without the gaps of over 5 eV, but those between two metals on one substrate didn't: they were 0.44 eV off against 0.38, though 70% of those measured at 0.2 eV or more had the right sign. The works were compared with those of 62 pairs, mostly from liquid drops on ceramics or glass and then raised by 28% (the median by which the solid metals' calculated surface energies exceed their liquids' measured surface tensions), and were 0.76 J/m² too high on average, most of all on nitrides, SiC and diamond, and their differences were worse than predicting none (1.04 against 0.54 J/m²). The dipole is unchecked. Where two metals' barriers were calculated to differ by 0.65 eV or more, the measured difference was typically a third of that, so a ranking of metals is the calculation's, and may not hold in real contacts. The 25 electron barriers that were calculated at 0.6 eV or less, with 1.5 eV or more for holes, were 0.5 eV too low on average. About a fifth of the library was added after this comparison: most of its magnets, ordered alloys and semimetals, every crystal of over 24 atoms, and those with Pr, Nd or a noble gas. Eleven electron barriers with those metals, seven of them Cr's, were then 0.77 eV off, or 0.43 without Cr on BN, which was 2.2 eV too low. Three more were stopped unfinished.", "properties": {"electron barrier": {"bar": "missed, with an error in a change of substrate of 0.63 eV, against a bar of 0.40 and 1.31 for predicting no change", "least_change_taken_as_resolved": "0.65 eV"}, "hole barrier": {"bar": "missed, with an error in a change of substrate of 0.80 eV, against a bar of 0.40 and 1.71 for predicting no change", "least_change_taken_as_resolved": "0.8 eV"}}, "failed": {"a barrier's change between two metals on one substrate": "an error of 0.44 eV, against a bar of 0.40 and 0.38 for predicting no change", "work of separation": "an error in a change of 1.04 J/m², against a bar of 0.45 and 0.54 for predicting no change"}}, "known_limit": "Against measurements of liquid metals on crystals with a gap, this method's works of separation did worse than predicting no change. They are those of ideal, clean faces, and can be many times the measured ones, above all on diamond, SiC and nitrides. Our DFT code often warns that a k-mesh, which is shifted off Γ, lacks the crystal's symmetry. For 107 bulk crystals with that warning, the HSE06 gaps were within 0.1 eV of VASP's. Its effect on the slabs is untested.", "warnings": ["Nothing tests how far the two crystals would react in time, or whether this interface could be grown. Other faces, endings or oxygen contents can give very different values."], "caution": "Some of these results are doubtful; see the notes after them.", "substrate": {"formula": "Ta3N5", "space_group": "Cmcm", "lattice_lengths_A": [3.874, 10.24, 10.272], "face": "(110)", "cells_in_the_ending": 1, "outer_planes_before_relaxing": "N₃, Ta₃ at 0.6 Å, N₂ at 0.9 Å, N₂ at 1.3 Å", "on_the_relaxed_bare_face": "each element's outermost atom lies at a depth of 0.0 Å for N and 0.5 Å for Ta", "hse06_gap_eV": 2.24, "r2scan_rvv10_gap_without_spin_orbit_coupling_eV": 1.58, "spin_orbit_coupling_included": true, "bare_ionisation_energy_eV": 6.24, "bare_electron_affinity_eV": 4.01}, "film": {"formula": "BaMoO3", "space_group": "Pm-3m", "lattice_lengths_A": [4.03, 4.03, 4.03], "face": "(111)", "cells_in_the_ending": 1, "outer_planes_before_relaxing": "Mo, BaO₃ at 1.2 Å, Mo at 2.3 Å", "on_the_relaxed_bare_face": "each element's outermost atom lies at a depth of 0.0 Å for Mo, 0.5 Å for O and 0.9 Å for Ba", "note": "The lattice lengths are the unstrained crystal's, and the bare levels the strained film's.", "bare_work_function_eV": 4.0}, "fit": "2 cells of BaMoO₃(111) on 1 of Ta₃N₅(110), with [10-1] along [1-10], in 56.2 Å² and 162 atoms; the film is strained by +4.1% and −4.0% in the plane and +0.3% along its normal", "values": {"electron_barrier_eV": 0.24, "hole_barrier_eV": 1.99, "work_of_separation_J_per_m2": 2.67, "shortest_distance_across_A": 2.06, "interface_dipole_eV": -0.25}, "standard_errors": {"electron_barrier_eV": 0.2, "hole_barrier_eV": 0.2, "interface_dipole_eV": 0.2}, "definitions": {"electron_barrier_eV": "The substrate's conduction edge less the Fermi level.", "hole_barrier_eV": "The Fermi level less the substrate's valence edge.", "work_of_separation_J_per_m2": "The energy to part the interface into two relaxed slabs, with the film still strained.", "shortest_distance_across_A": "The shortest distance between an atom of the substrate and one of the film.", "interface_dipole_eV": "How far joining raises the film's levels against the substrate's, from where a common vacuum level puts them.", "standard_errors": "Rough allowances for tied endings, a field in a slab, charge in r²SCAN's bands or a semimetal's gap on the k-mesh. They aren't statistical, and leave out the method's own error."}, "search": ["the learned potential PET-MAD, with D3's dispersion, relaxed 32 placings of 2 pairs of endings, and has a work of separation of 2.55 J/m² for this one", "Ta₃N₅ ends, before relaxing and in one cell of its face, in N₃, Ta₃ at 0.6 Å, N₂ at 0.9 Å, N₂ at 1.3 Å", "BaMoO₃ ends, before relaxing and in one cell of its face, in Mo, BaO₃ at 1.2 Å, Mo at 2.3 Å"], "other_endings": [], "bonding": "shortest distance across 2.06 Å (Mo–N, the film's atom first); contacts within 1.17 times their covalent radii and 0.7 Å of both atoms' shortest: Mo–N 8.9 per nm² at 2.06–2.22 Å, Mo–Ta 5.3 per nm² at 2.66–2.70 Å, Ba–N 1.8 per nm² at 2.79 Å", "structure": {"cell_A": [[5.474, 0.0, 0.0], [0.0, 10.272, 0.0], [0.0, 0.0, 50.4]], "symbols": "N N N Ta Ta Ta N N N N Ta Ta Ta N N N N N N Ta Ta Ta N N N N Ta Ta Ta N N N N N N Ta Ta Ta N N N N Ta Ta Ta N N N N N N Ta Ta Ta N N N N Ta Ta Ta N N N N N N Ta Ta Ta N N N N Ta Ta Ta N N N N N N Ta Ta Ta N N N N Ta Ta Ta N N N N N N Ta Ta Ta N N N N Ta Ta Ta N N N Ba O O O Mo Ba O O O Mo Ba O O O Mo Ba O O O Mo Ba O O O Mo Ba O O O Mo Ba O O O Mo Ba O O O Mo Ba O O O Mo Ba O O O Mo", "substrate_atoms": 112, "positions_from_the_learned_potential_A": [[0.02, 9.51, 7.4], [0.02, 5.9, 7.4], [0.72, 2.57, 7.7], [0.86, 7.7, 7.93], [1.36, 4.5, 8.12], [1.37, 0.64, 8.12], [2.43, 9.01, 8.23], [2.42, 6.4, 8.24], [3.3, 1.21, 8.6], [3.3, 3.93, 8.59], [4.07, 5.76, 8.87], [4.07, 9.65, 8.88], [4.64, 2.57, 9.15], [5.16, 7.7, 9.42], [0.37, 0.75, 9.68], [0.37, 4.38, 9.68], [3.91, 9.51, 10.99], [3.91, 5.9, 10.99], [4.57, 2.57, 11.24], [4.96, 7.7, 11.45], [0.09, 4.53, 11.68], [0.09, 0.61, 11.68], [0.92, 9.05, 12.03], [0.92, 6.36, 12.03], [1.83, 1.22, 12.3], [1.83, 3.91, 12.3], [2.66, 5.75, 12.61], [2.66, 9.66, 12.61], [3.27, 2.57, 12.84], [3.65, 7.7, 12.98], [4.33, 0.76, 13.24], [4.33, 4.38, 13.24], [2.53, 9.52, 14.63], [2.53, 5.89, 14.63], [3.21, 2.57, 14.89], [3.6, 7.7, 15.04], [4.2, 4.52, 15.27], [4.2, 0.62, 15.27], [5.03, 9.05, 15.58], [5.03, 6.36, 15.58], [0.46, 1.22, 15.92], [0.46, 3.91, 15.92], [1.29, 5.75, 16.23], [1.29, 9.66, 16.23], [1.89, 2.57, 16.46], [2.28, 7.7, 16.61], [2.96, 0.76, 16.87], [2.96, 4.38, 16.87], [1.16, 9.52, 18.26], [1.16, 5.89, 18.26], [1.84, 2.57, 18.51], [2.23, 7.7, 18.66], [2.83, 4.52, 18.89], [2.83, 0.62, 18.89], [3.66, 9.05, 19.2], [3.66, 6.36, 19.2], [4.56, 1.22, 19.54], [4.56, 3.91, 19.54], [5.39, 5.75, 19.86], [5.39, 9.66, 19.86], [0.52, 2.57, 20.09], [0.91, 7.7, 20.23], [1.59, 0.76, 20.49], [1.59, 4.38, 20.49], [5.26, 9.52, 21.88], [5.26, 5.89, 21.88], [0.47, 2.57, 22.14], [0.86, 7.7, 22.28], [1.46, 4.52, 22.51], [1.46, 0.62, 22.51], [2.29, 9.05, 22.83], [2.29, 6.36, 22.83], [3.19, 1.22, 23.17], [3.19, 3.91, 23.17], [4.02, 5.75, 23.48], [4.02, 9.66, 23.48], [4.63, 2.57, 23.71], [5.01, 7.7, 23.86], [0.22, 0.76, 24.11], [0.22, 4.38, 24.11], [3.89, 9.52, 25.5], [3.89, 5.89, 25.5], [4.58, 2.57, 25.76], [4.96, 7.7, 25.91], [0.09, 4.52, 26.14], [0.09, 0.62, 26.14], [0.93, 9.05, 26.39], [0.93, 6.35, 26.44], [1.81, 1.22, 26.8], [1.84, 3.91, 26.76], [2.67, 5.75, 27.07], [2.65, 9.63, 27.04], [3.27, 2.59, 27.27], [3.67, 7.74, 27.53], [4.29, 0.7, 27.75], [4.33, 4.37, 27.78], [2.32, 9.5, 29.09], [2.47, 5.92, 29.08], [3.19, 2.57, 29.32], [3.48, 7.72, 29.62], [3.99, 4.51, 29.88], [4.02, 0.62, 29.72], [4.72, 9.09, 30.66], [4.91, 6.42, 30.06], [0.28, 1.23, 30.22], [0.19, 3.98, 30.8], [1.24, 5.94, 30.58], [1.26, 9.71, 30.67], [1.73, 2.46, 30.67], [2.04, 7.72, 31.22], [2.69, 0.81, 31.41], [2.63, 4.33, 31.34], [3.61, 9.09, 43.0], [4.97, 6.55, 42.85], [0.88, 9.31, 42.89], [2.26, 6.55, 42.85], [0.88, 0.61, 41.99], [0.88, 7.5, 40.74], [4.98, 10.05, 40.64], [3.61, 7.55, 40.66], [2.25, 10.05, 40.64], [3.61, 9.21, 39.48], [0.88, 0.65, 38.35], [2.25, 8.35, 38.35], [3.61, 0.66, 38.35], [4.98, 8.35, 38.35], [0.88, 7.51, 37.2], [3.6, 9.22, 35.96], [5.02, 6.67, 36.02], [0.82, 9.22, 36.04], [2.29, 6.71, 36.03], [0.83, 0.65, 34.76], [0.82, 7.53, 33.73], [4.9, 10.15, 33.6], [3.64, 7.52, 33.65], [2.14, 9.97, 33.79], [3.34, 9.18, 32.34], [0.88, 3.96, 43.0], [2.23, 1.41, 42.85], [3.61, 4.17, 42.89], [5.0, 1.42, 42.85], [3.61, 5.75, 41.99], [3.61, 2.36, 40.74], [2.25, 4.91, 40.64], [0.88, 2.41, 40.66], [4.98, 4.91, 40.64], [0.88, 4.08, 39.48], [3.61, 5.79, 38.35], [4.98, 3.22, 38.35], [0.88, 5.79, 38.35], [2.24, 3.22, 38.35], [3.61, 2.36, 37.18], [0.88, 4.07, 36.07], [2.24, 1.49, 36.0], [3.64, 4.08, 36.06], [4.96, 1.5, 36.0], [3.66, 5.85, 34.81], [3.68, 2.35, 33.62], [2.27, 4.99, 33.91], [0.87, 2.36, 33.8], [5.0, 4.92, 33.75], [1.07, 4.14, 32.68]], "relaxed_positions_A": [[0.02, 9.51, 7.4], [0.02, 5.9, 7.4], [0.72, 2.57, 7.7], [0.86, 7.7, 7.93], [1.36, 4.5, 8.12], [1.37, 0.64, 8.12], [2.43, 9.01, 8.23], [2.42, 6.4, 8.24], [3.3, 1.21, 8.6], [3.3, 3.93, 8.59], [4.07, 5.76, 8.87], [4.07, 9.65, 8.88], [4.64, 2.57, 9.15], [5.16, 7.7, 9.42], [0.37, 0.75, 9.68], [0.37, 4.38, 9.68], [3.91, 9.51, 10.99], [3.91, 5.9, 10.99], [4.57, 2.57, 11.24], [4.96, 7.7, 11.45], [0.09, 4.53, 11.68], [0.09, 0.61, 11.68], [0.92, 9.05, 12.03], [0.92, 6.36, 12.03], [1.83, 1.22, 12.3], [1.83, 3.91, 12.3], [2.66, 5.75, 12.61], [2.66, 9.66, 12.61], [3.27, 2.57, 12.84], [3.65, 7.7, 12.98], [4.33, 0.76, 13.24], [4.33, 4.38, 13.24], [2.53, 9.52, 14.63], [2.53, 5.89, 14.63], [3.21, 2.57, 14.89], [3.6, 7.7, 15.04], [4.2, 4.52, 15.27], [4.2, 0.62, 15.27], [5.03, 9.05, 15.58], [5.03, 6.36, 15.58], [0.46, 1.22, 15.92], [0.46, 3.91, 15.92], [1.29, 5.75, 16.23], [1.29, 9.66, 16.23], [1.89, 2.57, 16.46], [2.28, 7.7, 16.61], [2.96, 0.76, 16.87], [2.96, 4.38, 16.87], [1.16, 9.52, 18.26], [1.16, 5.89, 18.26], [1.84, 2.57, 18.51], [2.23, 7.7, 18.66], [2.83, 4.52, 18.89], [2.83, 0.62, 18.89], [3.66, 9.05, 19.2], [3.66, 6.36, 19.2], [4.56, 1.22, 19.54], [4.56, 3.91, 19.54], [5.39, 5.75, 19.86], [5.39, 9.66, 19.86], [0.52, 2.57, 20.09], [0.91, 7.7, 20.23], [1.59, 0.76, 20.49], [1.59, 4.38, 20.49], [5.26, 9.52, 21.88], [5.26, 5.89, 21.88], [0.47, 2.57, 22.14], [0.86, 7.7, 22.28], [1.46, 4.52, 22.51], [1.46, 0.62, 22.51], [2.29, 9.05, 22.83], [2.29, 6.36, 22.83], [3.19, 1.22, 23.17], [3.19, 3.91, 23.17], [4.02, 5.75, 23.48], [4.02, 9.66, 23.48], [4.63, 2.57, 23.71], [5.01, 7.7, 23.86], [0.22, 0.76, 24.11], [0.22, 4.38, 24.11], [3.89, 9.52, 25.5], [3.89, 5.89, 25.5], [4.58, 2.57, 25.76], [4.96, 7.7, 25.91], [0.09, 4.52, 26.14], [0.09, 0.62, 26.14], [0.92, 9.05, 26.41], [0.92, 6.36, 26.44], [1.81, 1.22, 26.77], [1.83, 3.91, 26.76], [2.67, 5.77, 27.1], [2.65, 9.63, 27.06], [3.25, 2.61, 27.28], [3.65, 7.73, 27.52], [4.3, 0.71, 27.75], [4.32, 4.38, 27.76], [2.37, 9.53, 29.1], [2.47, 5.89, 29.09], [3.16, 2.57, 29.32], [3.48, 7.71, 29.65], [3.98, 4.5, 29.88], [4.07, 0.62, 29.74], [4.73, 9.11, 30.67], [4.9, 6.43, 30.08], [0.33, 1.26, 30.19], [0.2, 3.96, 30.78], [1.21, 5.96, 30.62], [1.3, 9.73, 30.68], [1.76, 2.48, 30.74], [2.06, 7.72, 31.24], [2.75, 0.83, 31.43], [2.7, 4.34, 31.36], [3.66, 9.14, 43.02], [5.01, 6.59, 42.86], [0.92, 9.35, 42.91], [2.31, 6.59, 42.86], [0.92, 0.65, 42.01], [0.92, 7.54, 40.76], [5.03, 10.09, 40.66], [3.66, 7.59, 40.67], [2.29, 10.09, 40.66], [3.66, 9.26, 39.49], [0.92, 0.7, 38.36], [2.29, 8.4, 38.36], [3.66, 0.7, 38.37], [5.03, 8.4, 38.36], [0.93, 7.56, 37.23], [3.65, 9.26, 35.97], [5.05, 6.71, 36.04], [0.89, 9.26, 36.06], [2.33, 6.74, 36.07], [0.9, 0.68, 34.79], [0.84, 7.57, 33.74], [4.99, 10.19, 33.66], [3.67, 7.53, 33.67], [2.23, 10.01, 33.82], [3.33, 9.19, 32.32], [0.92, 4.0, 43.02], [2.27, 1.45, 42.86], [3.66, 4.21, 42.91], [5.04, 1.46, 42.86], [3.66, 5.79, 42.01], [3.66, 2.4, 40.76], [2.29, 4.96, 40.66], [0.92, 2.45, 40.67], [5.03, 4.96, 40.66], [0.92, 4.12, 39.49], [3.66, 5.83, 38.36], [5.03, 3.26, 38.36], [0.92, 5.84, 38.37], [2.29, 3.26, 38.36], [3.65, 2.4, 37.21], [0.92, 4.11, 36.07], [2.28, 1.53, 36.03], [3.67, 4.11, 36.07], [5.02, 1.54, 36.03], [3.69, 5.89, 34.83], [3.74, 2.4, 33.65], [2.28, 5.04, 33.93], [0.94, 2.36, 33.81], [5.02, 4.96, 33.75], [1.11, 4.26, 32.67]], "largest_force_eV_per_A": 0.045}, "notes_on_the_results": {"warnings": ["The Fermi level has reached r²SCAN's own conduction band, whose carriers hold it back, so the barriers are less sure. The edges are read just behind the relaxed atoms."]}, "run_times": ["structure search with the learned potential PET-MAD and D3 (162 atoms): 441 s on 16 vCPUs (AMD EPYC).", "r²SCAN+rVV10 potentials and edges of a bulk crystal in our DFT code (16 atoms): 6 s on 16 vCPUs (AMD EPYC).", "HSE06 band edges of a bulk crystal in our DFT code (16 atoms): 13 s on 16 vCPUs (AMD EPYC).", "r²SCAN+rVV10 relaxation of a slab in our DFT code, 3 runs (50 to 162 atoms): 89 to 630 s each on 16 vCPUs (AMD EPYC, Intel Xeon).", "r²SCAN+rVV10 single point of a slab in our DFT code (162 atoms): 211 s on 60 vCPUs (Intel Xeon).", "r²SCAN+rVV10 single point of a slab in our DFT code, 2 runs (50 to 112 atoms): 59 to 119 s each on 16 vCPUs (AMD EPYC, Intel Xeon)."]}